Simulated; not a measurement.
{"material": "Pnma LaCrO₃(001) on Pm-3m LaAlO₃(110)", "family": "junctions of semiconductors and insulators", "design": {"substrate": "LaAlO3 Pm-3m", "film": "LaCrO3", "fit": 1}, "method": "One abrupt interface between two stoichiometric slabs in vacuum, at 0 K, with the film strained to the substrate. Indices are on the axes of each space group's standard setting. Each crystal was relaxed beforehand in r²SCAN+rVV10 in VASP. The learned potential PET-MAD ranked its faces and endings, and with D3 chose the arrangement, and but for magnetic metals and some other magnets set the film's thinning and inner displacements and each slab's far face, which DFT holds as they are. r²SCAN+rVV10 in our DFT code (PAW, 480 eV, dipole correction) relaxed up to 6 Å on each side of the interface, and the same atoms of each slab alone, for up to three pairs of endings. The values are those of the pair with the highest work of separation less the cost of its two cuts, which is the potential's less what the bare slabs gain in DFT. Band edges are those of the unstrained bulk crystals in HSE06, plus any spin–orbit shift from r²SCAN in VASP, lined up by the atoms' potentials in each slab's middle, and followed to the interface along any field there.", "check_against_measurements": {"summary": "The valence offsets were compared with published measurements on 103 pairs, whatever face was measured, and the conduction offsets on 40, many of them derived from measured gaps. They were 0.91 and 0.93 eV off (root mean square). Half of the valence offsets were within 0.38 eV, but 19 missed by over 1 eV, and the worst by 3.9 eV. Sorted afterwards, those with a face that is said to be made neutral by a partly filled plane, or with a warning of a field, did no better than predicting no change, and those with a gap of over 6 eV were about 1.2 eV off. The work and the dipole are unchecked. About a fifth of the library was added after this comparison: most of its magnets, ordered alloys and semimetals, every crystal of over 24 atoms, and those with Pr, Nd or a noble gas.", "properties": {"valence offset": {"bar": "missed, with a mean error in a change of 0.92 eV, against a bar of 0.35 and 1.76 for predicting no change", "least_change_taken_as_resolved": "0.95 eV"}, "conduction offset": {"bar": "missed, with a mean error in a change of 0.70 eV, against a bar of 0.35 and 1.42 for predicting no change", "least_change_taken_as_resolved": "0.95 eV"}}}, "warnings": ["HSE06 can miss a magnet's gap by over 1 eV. It makes those of iron(III)'s and chromium(III)'s oxides too wide, and those of manganese(II)'s compounds too narrow.", "Nothing tests how far the two crystals would react in time, or whether this interface could be grown. Other faces, endings or oxygen contents can give very different values."], "caution": "Some of these results are doubtful; see the notes after them.", "substrate": {"formula": "LaAlO3", "space_group": "Pm-3m", "lattice_lengths_A": [3.775, 3.775, 3.775], "face": "(110)", "cells_in_the_ending": 1, "outer_planes_before_relaxing": "O, LaAlO at 1.3 Å, O₂ at 2.7 Å (the cut goes through a plane of O₂, and leaves it partly filled, with O)", "on_the_relaxed_bare_face": "each element's outermost atom lies at a depth of 0.0 Å for O, 0.9 Å for La and 1.1 Å for Al", "hse06_gap_eV": 4.87, "r2scan_rvv10_gap_without_spin_orbit_coupling_eV": 4.0, "spin_orbit_coupling_included": true, "bare_ionisation_energy_eV": 7.39, "bare_electron_affinity_eV": 2.53}, "film": {"formula": "LaCrO3", "space_group": "Pnma", "lattice_lengths_A": [5.47, 7.74, 5.513], "face": "(001)", "cells_in_the_ending": 1, "outer_planes_before_relaxing": "O₂, O at 0.9 Å, La₂Cr₂ at 1.2 Å, O at 1.6 Å (the cut goes through a plane of O₄, and leaves it partly filled, with O₂)", "on_the_relaxed_bare_face": "each element's outermost atom lies at a depth of 0.0 Å for O, 0.9 Å for La and 1.0 Å for Cr", "space_group_note": "The group is that without the spins. The cell was relaxed in a magnetic order of lower symmetry.", "note": "The lattice lengths are the unstrained crystal's, and the bare levels the strained film's.", "hse06_gap_eV": 4.41, "r2scan_rvv10_gap_without_spin_orbit_coupling_eV": 2.45, "spin_orbit_coupling_included": false, "bare_ionisation_energy_eV": 6.47, "bare_electron_affinity_eV": 2.07}, "fit": "1 cell of LaCrO₃(001) on 2 of LaAlO₃(110), with [100] along [1-10], in 40.3 Å² and 140 atoms; the film is strained by −2.4% and −2.5% in the plane and +1.9% along its normal", "values": {"valence_offset_eV": 0.95, "conduction_offset_eV": 0.49, "work_of_separation_J_per_m2": 3.87, "shortest_distance_across_A": 1.89, "interface_dipole_eV": 0.03, "alignment": "staggered (type II), with the lower conduction edge in LaAlO₃ and the higher valence edge in LaCrO₃"}, "standard_errors": {"work_of_separation_J_per_m2": 0.04, "valence_offset_eV": 0.02, "conduction_offset_eV": 0.02, "interface_dipole_eV": 0.08}, "definitions": {"valence_offset_eV": "The film's valence edge less the substrate's.", "conduction_offset_eV": "The film's conduction edge less the substrate's.", "work_of_separation_J_per_m2": "The energy to part the interface into two relaxed slabs, with the film still strained.", "shortest_distance_across_A": "The shortest distance between an atom of the substrate and one of the film.", "interface_dipole_eV": "How far joining raises the film's levels against the substrate's, from where a common vacuum level puts them.", "standard_errors": "Rough allowances for tied endings, a field in a slab, charge in r²SCAN's bands or a semimetal's gap on the k-mesh. They aren't statistical, and leave out the method's own error."}, "search": ["the learned potential PET-MAD, with D3's dispersion, relaxed 32 placings of 2 pairs of endings, and has a work of separation of 3.64 J/m² for this one", "LaAlO₃ ends, before relaxing and in one cell of its face, in O, LaAlO at 1.3 Å, O₂ at 2.7 Å (the cut goes through a plane of O₂, and leaves it partly filled, with O)", "LaCrO₃ ends, before relaxing and in one cell of its face, in O₂, O at 0.9 Å, La₂Cr₂ at 1.2 Å, O at 1.6 Å (the cut goes through a plane of O₄, and leaves it partly filled, with O₂)", "the potential has no spin, and was given Ga in place of Cr"], "other_endings": ["in the same DFT with LaCrO₃ ending in O₂, O at 1.1 Å, La₂Cr₂ at 1.5 Å, O at 1.9 Å (the cut goes through a plane of O₄, and leaves it partly filled, with O₂), which ranks 0.08 J/m² behind: valence offset +0.99 eV, conduction offset +0.53 eV, dipole +0.19 eV and work of separation 3.80 J/m², with a bare ionisation energy of 6.60 eV for LaCrO₃ and O–Al nearest across (its joined cell's furthest atom, of O, moved 2.68 Å; less sure, for a rearranged joined cell)", "another pair of endings ties with the first, in this ranking or in the potential's alone, so its values could have come first"], "bonding": "shortest distance across 1.89 Å (O–Al, the film's atom first); contacts within 1.17 times their covalent radii and 0.7 Å of both atoms' shortest: O–Al 5.0 per nm² at 1.89 Å, Cr–O 5.0 per nm² at 1.96 Å, O–La 9.9 per nm² at 2.40–3.07 Å, La–O 9.9 per nm² at 2.53–2.94 Å", "magnetism": ["bulk LaCrO₃ is antiferromagnetic, with 2.7 µB on Cr, which came lowest from 4 collinear starts in VASP's r²SCAN before it was relaxed, by 28 meV for each magnetic atom; longer and non-collinear orders weren't tried, and the real crystal's may differ", "in our DFT code's spheres, which differ from VASP's, its magnetic atoms nearest the interface have 2.2 µB on Cr, against 2.2 µB on Cr at the bare face; inside the slab they have 2.3 µB on Cr", "LaCrO₃'s cells are counted as magnetic ones, and its slab's moments needn't cancel", "LaCrO₃'s edges leave out spin–orbit coupling", "with spins started as in the bulk, the joined cell has 0.0 µB, and its parts 0.0"], "moments_of_the_structures_atoms_bohr_magnetons": [0.0, -0.0, 0.0, 0.0, 0.0, 0.0, -0.0, -0.0, 0.0, -0.0, 0.0, 0.0, 0.0, 0.0, -0.0, -0.0, -0.0, -0.0, -0.0, 0.0, 0.0, -0.0, 0.0, 0.0, 0.0, 0.0, 0.0, 0.0, -0.0, 0.0, 0.0, -0.0, -0.0, 0.0, 0.02, 0.0, -0.0, -0.0, 0.0, 0.0, 0.0, -0.0, 0.0, 0.0, 0.0, -0.0, -0.0, -0.0, 0.0, 0.0, 0.0, -0.0, 0.0, 0.0, -0.0, -0.0, -0.0, -0.0, -0.0, -0.0, -0.0, 0.0, -0.0, -0.0, -0.0, -0.0, 0.0, 0.0, -0.0, -0.02, -0.04, 0.03, 0.0, 0.0, 2.21, -2.21, -0.0, 0.0, -0.0, 0.0, -0.0, 0.0, 0.0, -0.0, -2.26, 2.26, 0.0, 0.0, 0.0, -0.0, -0.0, 0.01, -0.0, -0.0, 2.27, -2.27, -0.0, -0.0, -0.0, 0.0, 0.0, -0.0, 0.0, 0.0, -2.26, 2.27, 0.0, 0.0, -0.0, -0.0, 0.0, 0.0, -0.0, -0.0, 2.26, -2.26, -0.0, -0.0, -0.0, -0.0, 0.0, -0.0, 0.0, 0.0, -2.26, 2.26, 0.0, 0.0, -0.0, 0.0, -0.0, 0.0, -0.0, -0.0, 2.25, -2.25, 0.0, -0.0, -0.02, 0.02], "structure": {"cell_A": [[0.0, 5.338, 0.0], [-7.55, 0.0, 0.0], [0.0, 0.0, 51.2]], "symbols": "O La Al O O O La Al O O O La Al O O O La Al O O O La Al O O O La Al O O O La Al O O O La Al O O O La Al O O O La Al O O O La Al O O O La Al O O O La Al O O O La Al O O O O O La Cr Cr La O O O O O O La Cr Cr La O O O O O O La Cr Cr La O O O O O O La Cr Cr La O O O O O O La Cr Cr La O O O O O O La Cr Cr La O O O O O O La Cr Cr La O O O", "substrate_atoms": 70, "positions_from_the_learned_potential_A": [[-1.89, 4.32, 6.78], [-3.77, 5.28, 7.74], [-1.89, 2.82, 7.85], [-3.77, 2.53, 7.68], [-1.89, 1.28, 8.98], [-1.89, 3.9, 9.3], [-3.78, 2.65, 10.49], [-1.89, 0.0, 10.46], [-3.77, 0.02, 10.46], [-1.89, 4.06, 11.87], [-1.89, 1.38, 11.75], [-3.77, 0.0, 13.14], [-1.89, 2.67, 13.14], [-3.77, 2.67, 13.14], [-1.89, 1.33, 14.47], [-1.89, 4.0, 14.47], [-3.77, 2.67, 15.81], [-1.89, 0.0, 15.81], [-3.77, 0.0, 15.81], [-1.89, 4.0, 17.14], [-1.89, 1.33, 17.14], [-3.77, 0.0, 18.47], [-1.89, 2.67, 18.47], [-3.77, 2.67, 18.47], [-1.85, 1.33, 19.81], [-1.85, 4.0, 19.81], [-3.78, 2.67, 21.14], [-1.9, 5.34, 21.14], [-3.77, 0.0, 21.03], [-1.99, 4.0, 22.48], [-1.99, 1.33, 22.48], [-3.78, 5.33, 23.78], [-1.87, 2.67, 23.8], [-3.78, 2.66, 23.97], [-1.7, 3.97, 25.14], [-5.66, 4.32, 6.78], [-7.55, 5.28, 7.74], [-5.66, 2.82, 7.85], [-7.55, 2.53, 7.68], [-5.66, 1.28, 8.98], [-5.66, 3.9, 9.3], [-0.0, 2.65, 10.49], [-5.66, 0.0, 10.46], [-7.55, 0.02, 10.46], [-5.66, 4.06, 11.87], [-5.66, 1.38, 11.75], [0.0, 0.0, 13.14], [-5.66, 2.67, 13.14], [0.0, 2.67, 13.14], [-5.66, 1.33, 14.47], [-5.66, 4.0, 14.47], [0.0, 2.67, 15.81], [-5.66, 0.0, 15.81], [0.0, 0.0, 15.81], [-5.66, 4.0, 17.14], [-5.66, 1.33, 17.14], [0.0, 0.0, 18.47], [-5.66, 2.67, 18.47], [0.0, 2.67, 18.47], [-5.7, 1.33, 19.81], [-5.69, 4.01, 19.8], [-0.0, 2.67, 21.12], [-5.65, 5.33, 21.14], [-0.0, 5.33, 21.22], [-5.55, 3.99, 22.46], [-5.56, 1.32, 22.49], [-0.0, 0.0, 23.79], [-5.68, 2.67, 23.8], [-0.0, 2.67, 23.59], [-5.85, 4.0, 25.12], [-5.62, 3.58, 44.41], [-1.94, 3.57, 44.42], [-0.0, 0.27, 43.89], [-3.78, 2.66, 43.4], [-1.82, 5.15, 43.38], [-5.74, 5.16, 43.37], [-0.0, 2.66, 43.48], [-3.77, 0.15, 43.33], [-5.84, 1.38, 42.12], [-1.71, 1.36, 42.1], [-5.93, 4.13, 41.78], [-1.61, 4.11, 41.8], [-3.77, 2.74, 40.98], [-0.01, 0.07, 40.55], [-1.89, 2.65, 40.58], [-5.66, 2.65, 40.57], [-3.77, 5.31, 40.63], [-7.55, 2.58, 40.19], [-5.36, 1.23, 39.27], [-2.18, 1.26, 39.24], [-5.38, 3.89, 39.06], [-2.16, 3.94, 39.09], [-7.55, 5.31, 38.16], [-3.77, 2.61, 37.76], [-1.89, 5.33, 37.76], [-5.66, 5.33, 37.76], [-0.01, 2.72, 37.76], [-3.78, 0.02, 37.36], [-5.94, 1.44, 36.47], [-1.62, 1.39, 36.43], [-5.94, 4.11, 36.25], [-1.62, 4.06, 36.28], [-3.78, 2.69, 35.36], [-0.0, 0.05, 34.95], [-1.89, 2.66, 34.95], [-5.66, 2.66, 34.95], [-3.77, 5.28, 34.95], [-7.55, 2.65, 34.55], [-5.38, 1.22, 33.65], [-2.16, 1.27, 33.62], [-5.38, 3.89, 33.44], [-2.16, 3.94, 33.48], [-7.55, 5.31, 32.54], [-3.77, 2.61, 32.14], [-1.89, 5.33, 32.14], [-5.66, 5.33, 32.14], [-0.01, 2.72, 32.14], [-3.78, 0.02, 31.74], [-5.94, 1.4, 30.81], [-1.61, 1.37, 30.78], [-5.95, 4.07, 30.67], [-1.6, 4.04, 30.7], [-3.78, 2.67, 29.73], [-0.0, 0.03, 29.34], [-1.89, 2.67, 29.34], [-5.67, 2.67, 29.34], [-3.78, 5.31, 29.32], [-0.0, 2.65, 28.93], [-5.4, 1.28, 27.99], [-2.15, 1.31, 27.96], [-5.39, 3.95, 27.89], [-2.16, 3.98, 27.92], [-0.0, 5.33, 26.86], [-3.78, 2.65, 26.51], [-1.9, 5.34, 26.54], [-5.65, 5.33, 26.54], [-0.0, 2.68, 26.51], [-3.78, 0.01, 26.18], [-5.85, 1.38, 25.18], [-1.69, 1.37, 25.15]], "relaxed_positions_A": [[-1.89, 4.32, 6.78], [-3.77, 5.28, 7.74], [-1.89, 2.82, 7.85], [-3.77, 2.53, 7.68], [-1.89, 1.28, 8.98], [-1.89, 3.9, 9.3], [-3.78, 2.65, 10.49], [-1.89, 0.0, 10.46], [-3.77, 0.02, 10.46], [-1.89, 4.06, 11.87], [-1.89, 1.38, 11.75], [-3.77, 0.0, 13.14], [-1.89, 2.67, 13.14], [-3.77, 2.67, 13.14], [-1.89, 1.33, 14.47], [-1.89, 4.0, 14.47], [-3.77, 2.67, 15.81], [-1.89, 0.0, 15.81], [-3.77, 0.0, 15.81], [-1.89, 4.0, 17.14], [-1.89, 1.33, 17.14], [-3.77, 0.0, 18.47], [-1.89, 2.67, 18.47], [-3.77, 2.67, 18.47], [-1.85, 1.33, 19.81], [-1.85, 4.0, 19.81], [-3.78, 2.67, 21.14], [-1.91, 5.34, 21.14], [-3.78, 0.0, 21.03], [-2.0, 4.0, 22.48], [-2.0, 1.33, 22.49], [-3.78, 5.33, 23.79], [-1.87, 2.67, 23.81], [-3.78, 2.66, 24.0], [-1.7, 3.98, 25.15], [-5.66, 4.32, 6.78], [-7.55, 5.28, 7.74], [-5.66, 2.82, 7.85], [-7.55, 2.53, 7.68], [-5.66, 1.28, 8.98], [-5.66, 3.9, 9.3], [-0.0, 2.65, 10.49], [-5.66, 0.0, 10.46], [-7.55, 0.02, 10.46], [-5.66, 4.06, 11.87], [-5.66, 1.38, 11.75], [0.0, 0.0, 13.14], [-5.66, 2.67, 13.14], [0.0, 2.67, 13.14], [-5.66, 1.33, 14.47], [-5.66, 4.0, 14.47], [0.0, 2.67, 15.81], [-5.66, 0.0, 15.81], [0.0, 0.0, 15.81], [-5.66, 4.0, 17.14], [-5.66, 1.33, 17.14], [0.0, 0.0, 18.47], [-5.66, 2.67, 18.47], [0.0, 2.67, 18.47], [-5.7, 1.34, 19.82], [-5.7, 4.01, 19.81], [-0.0, 2.67, 21.12], [-5.64, 5.33, 21.15], [-0.0, 5.33, 21.24], [-5.55, 3.99, 22.47], [-5.55, 1.32, 22.5], [-0.0, 0.0, 23.81], [-5.68, 2.67, 23.81], [-0.0, 2.67, 23.59], [-5.86, 4.0, 25.14], [-5.62, 3.58, 44.42], [-1.94, 3.57, 44.43], [-0.0, 0.27, 43.9], [-3.78, 2.65, 43.41], [-1.82, 5.15, 43.39], [-5.74, 5.16, 43.37], [-0.0, 2.66, 43.49], [-3.77, 0.14, 43.34], [-5.84, 1.38, 42.13], [-1.71, 1.36, 42.11], [-5.93, 4.13, 41.79], [-1.61, 4.11, 41.81], [-3.77, 2.74, 40.98], [-0.01, 0.06, 40.56], [-1.89, 2.65, 40.59], [-5.66, 2.64, 40.58], [-3.77, 5.3, 40.64], [-7.55, 2.58, 40.2], [-5.36, 1.22, 39.28], [-2.18, 1.26, 39.25], [-5.38, 3.89, 39.06], [-2.16, 3.93, 39.1], [-7.55, 5.31, 38.17], [-3.77, 2.6, 37.77], [-1.89, 5.33, 37.77], [-5.66, 5.33, 37.77], [-0.01, 2.72, 37.77], [-3.78, 0.02, 37.36], [-5.94, 1.43, 36.47], [-1.62, 1.39, 36.43], [-5.94, 4.1, 36.25], [-1.62, 4.06, 36.29], [-3.78, 2.68, 35.36], [-0.01, 0.05, 34.96], [-1.89, 2.66, 34.96], [-5.66, 2.66, 34.96], [-3.77, 5.27, 34.96], [-7.55, 2.64, 34.55], [-5.38, 1.22, 33.66], [-2.16, 1.26, 33.62], [-5.38, 3.89, 33.44], [-2.16, 3.93, 33.48], [-7.55, 5.31, 32.55], [-3.77, 2.6, 32.15], [-1.89, 5.33, 32.15], [-5.66, 5.33, 32.15], [-0.01, 2.72, 32.15], [-3.78, 0.02, 31.74], [-5.95, 1.4, 30.82], [-1.61, 1.37, 30.79], [-5.95, 4.08, 30.68], [-1.61, 4.05, 30.7], [-3.78, 2.67, 29.75], [-0.0, 0.03, 29.34], [-1.89, 2.67, 29.35], [-5.67, 2.67, 29.35], [-3.78, 5.31, 29.34], [-0.0, 2.65, 28.94], [-5.4, 1.28, 28.0], [-2.16, 1.31, 27.98], [-5.39, 3.95, 27.91], [-2.16, 3.97, 27.93], [-0.0, 5.33, 26.88], [-3.78, 2.65, 26.53], [-1.9, 5.33, 26.56], [-5.65, 5.33, 26.56], [-0.0, 2.68, 26.53], [-3.78, 0.01, 26.2], [-5.86, 1.38, 25.19], [-1.69, 1.36, 25.17]], "largest_force_eV_per_A": 0.064}, "notes_on_the_results": {"warnings": ["LaAlO₃'s bare levels, and so the dipole, are those of its partly filled plane, and may be far from a real surface's. So may the line-up, where the crystals hardly bond.", "LaCrO₃'s bare levels, and so the dipole, are those of its partly filled plane, and may be far from a real surface's. So may the line-up, where the crystals hardly bond."]}, "run_times": ["structure search with the learned potential PET-MAD and D3 (140 atoms): 621 s on 16 vCPUs (AMD EPYC).", "r²SCAN+rVV10 potentials and edges of a bulk crystal in our DFT code, 2 runs (5 to 20 atoms): 4 to 41 s each on 16 vCPUs (AMD EPYC, Intel Xeon).", "HSE06 band edges of a bulk crystal in our DFT code, 2 runs (5 to 20 atoms): 5 to 23 s each on 16 vCPUs (AMD EPYC).", "r²SCAN+rVV10 relaxation of a slab in our DFT code, 5 runs (70 to 140 atoms): 50 to 746 s each on 16 vCPUs (AMD EPYC).", "r²SCAN+rVV10 single point of a slab in our DFT code, 5 runs (70 to 140 atoms): 38 to 544 s each on 16 vCPUs (AMD EPYC, Intel Xeon)."]}